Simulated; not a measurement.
{"formula": "LaZr2Sn", "space_group": "Cmcm", "property": "magnetic ground state among collinear orders", "method": {"name": "r²SCAN", "program": "dft", "known_error": "On metals with no moment on V to Ni or in an f shell in our tests, it told rightly whether a magnet has a net moment or is an antiferromagnet in 4 of 7, gave moments to 7 of 18 that have no magnetic order, and made weak magnets' moments several times too large. Its competing phases and elements may have used any of our builds. Put on one zero, their energies agreed within 0.13 meV per atom in nine of ten, but about one magnetic run in fifty ended in another state."}, "notes": ["The moments are spins alone, and a site's is that within a sphere whose radius is about 0.4 of its atom's shortest bond.", "The values with spin–orbit coupling rest on a further run, with no atom moved and the spins started along c. All the others leave it out.", "The polarisation is averaged over about 0.1 eV.", "r²SCAN can give a metal moments that are too large, or that the real one lacks, and can choose the wrong order."], "caution": "Some of these results are doubtful; see the notes after them.", "structure": {"cell": {"a": 4.499, "b": 22.177, "c": 4.49}, "sites": [["La", "4c", 0, 0.1926, 0.25], ["Zr", "4c", 0, 0.5495, 0.25], ["Zr", "4c", 0, 0.9504, 0.25], ["Sn", "4c", 0, 0.3498, 0.25]], "relaxed_in": "r²SCAN", "starting_structure": "a guess, made by putting other elements into another crystal's structure, and relaxing or resizing it with learned potentials"}, "values": {"magnetic_order": "ferromagnetic", "kind_of_order_is_decided_in_this_method": false, "net_moment_μB_per_formula_unit": 0.52, "magnetisation_T": 0.054, "site_moments_μB": {"La": 0.19}, "spin_polarisation_at_fermi_level_percent": 8, "with_spin_orbit": {"sizes_of_spin_moments_μB": {"La": 0.19}, "net_spin_moment_μB_per_formula_unit": 0.52}, "without_it_on_the_same_k_points": {"sizes_of_spin_moments_μB": {"La": 0.19}, "net_spin_moment_μB_per_formula_unit": 0.53}, "list_of_orders": [{"order": "parallel spins", "energy_meV_per_magnetic_atom": 0}, {"order": "spins opposed in all of the La–La pairs at 8.83 Å", "energy_meV_per_magnetic_atom": 0.2}, {"order": "no moments", "energy_meV_per_magnetic_atom": 38}]}, "ground_state": {"method": "r²SCAN", "program": "dft", "energy_above_hull_meV_per_atom": 0}, "notes_on_the_results": {"notes": ["By their coarse meshes of k-points, the list's energies can be several meV off.", "The magnetic order is undecided, since the lowest states are too close to rank with confidence. One of them has opposed spins and no net moment, and the values are for another.", "This is the lowest state found from ten collinear starts. The list's distances and energies, per La, are from rougher runs with fewer k-points, on the structure relaxed from parallel spins. With the full k-points, and relaxed only where that promised a gain, the best other state lies 1.4 meV per La higher."]}}